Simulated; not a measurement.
{"property": "nucleation of a metal on a surface: a small cluster, flat against heaped", "metal": "Mg", "atoms": 2, "substrate": "monolayer h-BN", "series": ["Mg clusters on monolayer h-BN, by the number of atoms", "Clusters of 2 atoms on monolayer h-BN, by the metal", "Clusters of 2 Mg atoms, by the substrate"], "slab": "It's one free-standing layer. Its cell has 50 atoms.", "method": "Plane-wave PAW DFT, with a dipole correction, a 2×2 k-mesh and 0.03 eV of Gaussian smearing, from which the energies are extrapolated to none. r²SCAN+rVV10 (cutoff 510 eV) chose the structures. PBEsol (510 eV) and rev-vdW-DF2 (510 eV) relaxed those again wherever they give a value, with no wider search. Each of these has its own lattice constant. HSE06+D3(BJ) (510 eV) gives single points on r²SCAN+rVV10's structures. In the DFT code each final energy had a search for lower electronic states with collinear spins, which doesn't try every magnetic order. There is no spin–orbit, zero-point or thermal term, and no vibrations were calculated. The free atom is in each method's lowest state, which needn't be the real atom's.", "search": "The learned potentials PET-MAD-S v1.6.0 and PET-OMat-S v1.0.0 (with D3) and a third one relaxed 350 random, grown and altered starts, and any that split or came within 4.3 Å of its periodic image was dropped. r²SCAN+rVV10 at 450 eV on a 1×1 k-mesh shifted off Γ began to relax 9 of their low structures, and went on with 4, of which 2 had the full settings. A potential also chose some of the relaxations' steps, but every structure here ends on DFT's own forces (at most 0.06 eV/Å, or 0.08 in the other relaxed methods).", "definitions": "A cluster is heaped if an atom sits on top of others, or stands over 1.2 Å above one and clearly further from the slab, so an upright one counts. Any other is called flat, and can be tilted, puckered or even three-dimensional. Either may be a saddle. One under which a bond of the slab has parted counts apart, as reacted. Reactions, alloying and defects weren't searched for. But for their difference, the energies are of the lower of flat and heaped, and a positive binding is a gain.", "known_errors": "This method missed our own marks against measurements. In r²SCAN+rVV10, dimers' binding on metals had a median error of 47% (0.09 eV; always guessing the measured median gives 34%), too strong in 6 of 14, with the right sign in 10 of 11 changes over 0.1 eV. Lone atoms' binding, nearly all on metals, had a median error of 26% (0.53 eV; always guessing the measured median gives 15%), too strong in 21 of 26, with the right sign in 48 of 62 changes over 0.1 eV. Whether the flat cluster of six is the lower gave the observed wetting in 50 of 59 pairs, and wrongly said 'wets' in 9 and 'does not wet' in 0, while guessing that metals alone are wetted gets 50. No nitride, silica or passivated face was among these. A search of twice the effort from another seed, on 25 random pairs of this sort, ended over 0.1 eV lower for 8 of 129 structures and as much higher for 1 (by at most 1.2 eV, or 11% of that one's binding against free atoms). It found 6 forms that the first hadn't, and missed 3. With a denser mesh (and a metal one layer thicker) or a wider sheet, the binding per atom of 12 clusters of four against free atoms moved by at most 0.09 eV (2%). Heaped less flat moved by at most 0.11 eV (10% of its mean size), but for one case whose new search missed the lowest heap, by 2.0 eV.", "energies_eV": {"binding per atom, against lone adatoms": {"r²SCAN+rVV10": 0.07, "PBEsol": 0.09, "rev-vdW-DF2": 0.03, "HSE06+D3(BJ)": 0.09}, "binding of the last atom, against a lone adatom": {"r²SCAN+rVV10": 0.14, "PBEsol": 0.18, "rev-vdW-DF2": 0.06, "HSE06+D3(BJ)": 0.17}, "energy per atom over the bulk metal": {"r²SCAN+rVV10": 1.61, "PBEsol": 1.56, "rev-vdW-DF2": 1.19}, "binding per atom, against free atoms": {"r²SCAN+rVV10": 0.21, "PBEsol": 0.15, "rev-vdW-DF2": 0.18, "HSE06+D3(BJ)": 0.35}}, "agreement_on_the_sign": {"binding per atom, against lone adatoms": "too close to tell, as a value is within 0.04 eV of zero"}, "forms_not_found": {"heaped": "Of the heaped structures that r²SCAN+rVV10 followed, 1 became flat."}, "structures_in_r²SCAN+rVV10": {"surface_cell_ang": [[12.5, 0.0], [6.25, 10.82]], "flat": {"shape": "a line", "raised_atoms": 0, "distances_between_neighbours_ang": [3.48], "each_atom's_nearest_in_the_slab_ang": ["N 3.74", "B 3.77"], "heights_over_the_clean_slab's_highest_atom_but_H_ang": [3.59, 3.58], "largest_move_of_a_slab_atom_but_H_ang": 0.03, "bader_charge_e": 0.1, "atoms'_Hirshfeld_moments_muB": [0.0, 0.0], "moment_of_the_cell_muB": 0.0, "highest_filled_and_lowest_empty_level_on_the_mesh_from_the_vacuum_eV": [-4.16, -1.92], "binding_within_the_cluster_lifted_off_and_frozen_eV": 0.14, "binding_of_that_frozen_cluster_to_the_slab_eV": 0.29, "distance_to_its_periodic_image_ang": 9.6, "atoms_from_its_middle_ang": ["Mg 1.54 0.81 0.00", "Mg -1.54 -0.81 0.00"], "nearest_slab_atoms_ang": ["N 0.69 0.39 -3.61", "B -0.56 -0.34 -3.61", "B 1.94 -0.34 -3.60", "N -1.81 0.39 -3.61", "B 0.69 1.83 -3.60", "N -0.56 -1.78 -3.60", "B -3.06 -0.34 -3.60", "B -1.81 -2.50 -3.59", "N 3.19 0.39 -3.60", "N 1.94 2.55 -3.59", "N -3.06 -1.78 -3.60", "B 3.19 1.83 -3.59"]}}, "states_in_HSE06+D3(BJ)": {"flat": {"moment_of_the_cell_muB": 0.0, "highest_filled_and_lowest_empty_level_on_the_mesh_from_the_vacuum_eV": [-4.34, -1.77]}, "clean slab": {"band_edges_from_the_vacuum_on_a_3x3_mesh_through_Gamma_eV": [-6.57, -0.9]}}, "lone_adatom": {"binding_against_the_free_atom_eV": {"r²SCAN+rVV10": 0.14, "PBEsol": 0.06, "rev-vdW-DF2": 0.15, "HSE06+D3(BJ)": 0.27}, "in_r²SCAN+rVV10": {"each_atom's_nearest_in_the_slab_ang": ["N 3.69"], "heights_over_the_clean_slab's_highest_atom_but_H_ang": [3.58], "largest_move_of_a_slab_atom_but_H_ang": 0.05, "bader_charge_e": 0.06, "atoms'_Hirshfeld_moments_muB": [0.0], "moment_of_the_cell_muB": 0.0, "highest_filled_and_lowest_empty_level_on_the_mesh_from_the_vacuum_eV": [-4.77, -1.39]}}, "free_atom's_unpaired_electrons": {"r²SCAN+rVV10": 0.0, "PBEsol": 0.0, "rev-vdW-DF2": 0.0, "HSE06+D3(BJ)": 0.0}, "bulk_metal_cohesive_energy_eV": {"r²SCAN+rVV10": 1.82, "PBEsol": 1.72, "rev-vdW-DF2": 1.37}, "clean_slab_in_r²SCAN+rVV10": {"band_edges_from_the_vacuum_on_a_3x3_mesh_through_Gamma_eV": [-6.04, -0.84]}, "run_times": ["relaxations with a learned potential, and not DFT, 5 runs (51 to 52 atoms): 1 to 5 s each on one shared H100.", "search for a cluster's structures on the learned potential PET-MAD-S v1.6.0, 2 runs (51 to 52 atoms): 92 to 226 s each on 8 vCPUs (AMD EPYC).", "search for a cluster's structures on the learned potential PET-OMat-S v1.0.0, 2 runs (51 to 52 atoms): 75 to 189 s each on 8 vCPUs (AMD EPYC, Intel Xeon).", "r²SCAN+rVV10 points of a first look at a cluster, in the DFT code, 7 runs (51 to 52 atoms): 13 to 63 s each on 8 vCPUs (AMD EPYC, AMD EPYC 9755, Intel Xeon).", "r²SCAN+rVV10 points of a first look at a cluster (first steps chosen on PET-MAD-S v1.6.0, corrected to them), in the DFT code, 4 runs (51 to 52 atoms): 32 to 66 s each on 8 vCPUs (AMD EPYC, AMD EPYC 9755).", "r²SCAN+rVV10 points of a first look at a cluster (first steps chosen on PET-OMat-S v1.0.0, corrected to them), in the DFT code, 6 runs (51 to 52 atoms): 24 to 102 s each on 8 vCPUs (AMD EPYC, AMD EPYC 9755, Intel Xeon).", "r²SCAN+rVV10 points that relax a cluster (first steps chosen on PET-OMat-S v1.0.0, corrected to them), in the DFT code, 4 runs (51 to 52 atoms): 18 to 152 s each on 8 vCPUs (AMD EPYC, Intel Xeon).", "r²SCAN+rVV10 points that relax a cluster, with the search for lower states, in the DFT code (52 atoms): 99 s on 16 vCPUs (AMD EPYC).", "r²SCAN+rVV10 points that relax a cluster, with the search for lower states (first steps chosen on PET-MAD-S v1.6.0, corrected to them), in the DFT code (52 atoms): 756 s on 16 vCPUs (Intel Xeon).", "PBEsol points that relax a cluster, with the search for lower states, in the DFT code (52 atoms): 55 s on 16 vCPUs (Intel Xeon).", "rev-vdW-DF2 points that relax a cluster, with the search for lower states, in the DFT code (52 atoms): 47 s on 16 vCPUs (AMD EPYC).", "HSE06+D3(BJ) single point of a cluster on its slab, with the search for lower states, in the DFT code, 2 runs (51 to 52 atoms): 183 to 206 s each on 32 vCPUs (AMD EPYC).", "r²SCAN+rVV10 single points of a cluster lifted off its slab, with the search for lower states, in the DFT code (2 atoms): 51 s on 8 vCPUs (AMD EPYC 9755).", "r²SCAN+rVV10 scan of a sheet's lattice constant in the DFT code (2 atoms): 7 s on 8 vCPUs (AMD EPYC).", "r²SCAN+rVV10 relaxation of a clean slab (50 atoms): 45 s on 16 vCPUs (AMD EPYC).", "test of whether clusters break a slab's bonds, on the learned potential PET-MAD-S v1.6.0 (54 atoms): 98 s on 4 vCPUs (AMD EPYC).", "test of whether clusters break a slab's bonds, on the learned potential PET-OMat-S v1.0.0 (54 atoms): 61 s on 4 vCPUs (Intel Xeon).", "drawing of a cluster's random starts, 14 runs (51 to 56 atoms): 3 to 5 s each on 4 vCPUs (AMD EPYC, Intel Xeon).", "r²SCAN+rVV10 points that relax a cluster, with the search for lower states (first steps chosen on PET-OMat-S v1.0.0, corrected to them), in the DFT code, 2 runs (51 atoms): 109 to 232 s each on 16 vCPUs (AMD EPYC).", "PBEsol scan of a sheet's lattice constant in the DFT code (2 atoms): 7 s on 8 vCPUs (AMD EPYC).", "PBEsol relaxation of a clean slab, 2 runs (50 atoms): 6 to 28 s each on 16 vCPUs (AMD EPYC).", "PBEsol points that relax a cluster, with the search for lower states (first steps chosen on PET-OMat-S v1.0.0, corrected to them), in the DFT code (51 atoms): 57 s on 16 vCPUs (Intel Xeon).", "rev-vdW-DF2 scan of a sheet's lattice constant in the DFT code (2 atoms): 8 s on 8 vCPUs (AMD EPYC).", "rev-vdW-DF2 relaxation of a clean slab, 2 runs (50 atoms): 8 to 46 s each on 16 vCPUs (AMD EPYC).", "rev-vdW-DF2 points that relax a cluster, with the search for lower states (first steps chosen on PET-OMat-S v1.0.0, corrected to them), in the DFT code (51 atoms): 39 s on 16 vCPUs (AMD EPYC).", "r²SCAN+rVV10 single point of a clean slab, with the search for lower states, in the DFT code (50 atoms): 43 s on 16 vCPUs (AMD EPYC).", "r²SCAN+rVV10 states of a free atom in the DFT code (1 atoms): 47 s on 8 vCPUs (AMD EPYC).", "r²SCAN+rVV10 relaxation of a bulk metal in the DFT code (2 atoms): 13 s on 8 vCPUs (AMD EPYC).", "r²SCAN+rVV10 single point of a clean slab, for its band edges, in the DFT code (50 atoms): 10 s on one H200.", "PBEsol single point of a clean slab, with the search for lower states, in the DFT code (50 atoms): 32 s on 16 vCPUs (AMD EPYC).", "PBEsol states of a free atom in the DFT code (1 atoms): 8 s on 8 vCPUs (AMD EPYC).", "PBEsol relaxation of a bulk metal in the DFT code (2 atoms): 9 s on 8 vCPUs (AMD EPYC).", "rev-vdW-DF2 single point of a clean slab, with the search for lower states, in the DFT code (50 atoms): 36 s on 16 vCPUs (AMD EPYC).", "rev-vdW-DF2 states of a free atom in the DFT code (1 atoms): 17 s on 8 vCPUs (AMD EPYC).", "rev-vdW-DF2 relaxation of a bulk metal in the DFT code (2 atoms): 11 s on 8 vCPUs (AMD EPYC).", "HSE06+D3(BJ) single point of a clean slab, with the search for lower states, in the DFT code (50 atoms): 21 s on one H100.", "HSE06+D3(BJ) states of a free atom in the DFT code (1 atoms): 50 s on 8 vCPUs (AMD EPYC 9755).", "HSE06+D3(BJ) single point of a clean slab, for its band edges, in the DFT code (50 atoms): 11 s on one H200."]}